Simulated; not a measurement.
{"formula": "La8S", "space_group": "P-62m", "property": "magnetic ground state among collinear orders", "method": {"name": "r²SCAN", "program": "dft", "known_error": "On metals with no moment on V to Ni or in an f shell in our tests, it told rightly whether a magnet has a net moment or is an antiferromagnet in 4 of 7, gave moments to 7 of 18 that have no magnetic order, and made weak magnets' moments several times too large. Its competing phases and elements may have used any of our builds. Put on one zero, their energies agreed within 0.13 meV per atom in nine of ten, but about one magnetic run in fifty ended in another state."}, "notes": ["The moments are spins alone, and a site's is that within a sphere whose radius is about 0.4 of its atom's shortest bond.", "A label such as La1 counts that element's sites, in the structure's order."], "caution": "Some of these results are doubtful; see the notes after them.", "structure": {"cell": {"a": 9.658, "c": 3.897}, "sites": [["La", "2c", "1/3", "2/3", 0], ["La", "3f", 0.2389, 0, 0], ["La", "3g", 0.611, 0, 0.5], ["S", "1b", 0, 0, 0.5]], "relaxed_in": "r²SCAN", "starting_structure": "a guess, made by putting other elements into a known structure and scaling its cell"}, "values": {"magnetic_order": "antiferromagnetic", "kind_of_order_is_decided_in_this_method": true, "net_moment_μB_per_formula_unit": 0.0, "site_moments_μB": {"La1": [0.06, -0.06], "La2": [0.08, -0.08]}, "list_of_orders": [{"order": "the ground state's order", "energy_meV_per_magnetic_atom": -11.1}, {"order": "no moments", "energy_meV_per_magnetic_atom": 0}]}, "ground_state": {"method": "r²SCAN", "program": "dft", "energy_above_hull_meV_per_atom": 81}, "notes_on_the_results": {"notes": ["By their coarse meshes of k-points, the list's energies can be several meV off.", "Spins are opposed in all of the La1–La2 pairs at 3.76 Å and in all of the La1–La1 pairs at 3.90 Å. Only some starts reach its moments, and DFT often gives such a metal moments that the real one lacks, so this one's may not be real.", "This is the lowest state found from eight collinear starts. The list's distances and energies, per magnetic atom, are from rougher runs with fewer k-points, on the structure relaxed from parallel spins. With the two compared states relaxed and with the full k-points, this state lies 10.4 meV per magnetic atom below the state without moments. The list leaves out further states, from −5.3 up. The atoms that count as magnetic here are 5/8 of the La."]}}